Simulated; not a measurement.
{"series": "Wet etching by H₂O₂ with NH₃, as an oxidant, with 3 further water molecules: Si–H, with F or GeH₃ on the centre", "what_changes": "the number of GeH₃ groups on the centre", "about": "These values are gathered from the members' own records, and the series may have further members that aren't given here. A pair of members is compared in the methods that have both. The methods disagree on it if two put it in opposite orders, each by more than any stated margin, and it's otherwise too close to tell if one is within that margin. Signs are counted likewise. A percentage is null where the mean size is within the margin. Agreement between methods doesn't show that they're right.", "quantities": [{"quantity": "the free-energy barrier at 25 °C, in kJ/mol, as the largest rise from the separate reactants, their complex or an intermediate", "methods_and_checks": ["Each cluster is a free molecule, whose name gives the bond that breaks after a dash, or as atoms 1 and 2 of its SMILES, and one step's rate isn't a film's etch rate. The functionals' values are def2-TZVPD single points by PySCF 2.15.1, in SMD water unless another continuum is named, on B3LYP-D4's structures, which a learned potential proposed, and with B3LYP-D4's vibrations. Any CCSD(T) is Psi4 1.11's DLPNO, with MP2's correction to the basis limit and ωB97M-V's solvation. The separate reactants are the cluster alone, and the etchant with its waters, each at 1 mol/L but for water, which is pure. Every method's barrier is along the path whose top is the lowest found by ωB97M-V, though it may start from a minimum beside that path, and every method's highest free energy is on that same path, which needn't be the lowest by the other methods. These calculations missed their check against measurements. ωB97M-V's barriers are 13 kJ/mol (17%) off on average for molecules in water, and order 49 of 53 clearly different pairs rightly, but its differences are about as far off as the measured ones are large. Against films' etch rates it's 27 kJ/mol (30%) off for Si, Ge and their compounds, and 44 (54%) too low for metals' oxides. It orders only 24 of 35 clear pairs of films rightly, and wrongly makes nitride faster than silica in dilute HF, and Ge slower than Si in H₂O₂.", "In our oxidations by peroxides, ωB97M-V is on average 14 kJ/mol (about 12% of the barrier) above CCSD(T) at 100 highest saddles whose O–O is over 1.7 Å, by up to 49, but on average level with it at 292 shorter ones. So a barrier with a long O–O is probably too high, and its choice between two mechanisms with unlike O–O lengths is unreliable.", "The products' complex is the lowest oxidised form that was found, which may lie further steps beyond the last saddle.", "The etchant's parts start together, and the cost of bringing them together from a dilute bath is left out."], "members": [{"member": "SiF₃–H", "note": "Oxidation in several steps. Its zero leaves out the coming together of NH₃ and H₂O₂ from a dilute bath, whose free energy is +3 kJ/mol by ωB97M-V at 1 mol/L, from three waters round each.", "ωB97M-V": 87.5, "LC-ωPBE-D3(BJ)": 108.2, "ωB97M-V in C-PCM": 85.6}, {"member": "Si(GeH₃)₃–H", "note": "Oxidation in several steps. Its zero leaves out the coming together of NH₃ and H₂O₂ from a dilute bath, whose free energy is +3 kJ/mol by ωB97M-V at 1 mol/L, from three waters round each.", "ωB97M-V": 121.5, "PBE0-D3(BJ)": 103.9, "r²SCAN-D4": 68.1, "LC-ωPBE-D3(BJ)": 145.4, "ωB97M-V in C-PCM": 125.6}]}, {"quantity": "the path's highest free energy above the separate reactants at 25 °C, in kJ/mol", "methods_and_checks": ["Each cluster is a free molecule, whose name gives the bond that breaks after a dash, or as atoms 1 and 2 of its SMILES, and one step's rate isn't a film's etch rate. The functionals' values are def2-TZVPD single points by PySCF 2.15.1, in SMD water unless another continuum is named, on B3LYP-D4's structures, which a learned potential proposed, and with B3LYP-D4's vibrations. Any CCSD(T) is Psi4 1.11's DLPNO, with MP2's correction to the basis limit and ωB97M-V's solvation. The separate reactants are the cluster alone, and the etchant with its waters, each at 1 mol/L but for water, which is pure. Every method's barrier is along the path whose top is the lowest found by ωB97M-V, though it may start from a minimum beside that path, and every method's highest free energy is on that same path, which needn't be the lowest by the other methods. These calculations missed their check against measurements. ωB97M-V's barriers are 13 kJ/mol (17%) off on average for molecules in water, and order 49 of 53 clearly different pairs rightly, but its differences are about as far off as the measured ones are large. Against films' etch rates it's 27 kJ/mol (30%) off for Si, Ge and their compounds, and 44 (54%) too low for metals' oxides. It orders only 24 of 35 clear pairs of films rightly, and wrongly makes nitride faster than silica in dilute HF, and Ge slower than Si in H₂O₂.", "In our oxidations by peroxides, ωB97M-V is on average 14 kJ/mol (about 12% of the barrier) above CCSD(T) at 100 highest saddles whose O–O is over 1.7 Å, by up to 49, but on average level with it at 292 shorter ones. So a barrier with a long O–O is probably too high, and its choice between two mechanisms with unlike O–O lengths is unreliable.", "The products' complex is the lowest oxidised form that was found, which may lie further steps beyond the last saddle.", "The etchant's parts start together, and the cost of bringing them together from a dilute bath is left out."], "members": [{"member": "SiF₃–H", "ωB97M-V": 52.6, "LC-ωPBE-D3(BJ)": 72.6, "ωB97M-V in C-PCM": 56.7}, {"member": "Si(GeH₃)₃–H", "ωB97M-V": 121.5, "PBE0-D3(BJ)": 103.9, "r²SCAN-D4": 68.1, "LC-ωPBE-D3(BJ)": 145.4, "ωB97M-V in C-PCM": 125.6}]}]}